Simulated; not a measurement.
{"property": "segregation of a dopant, solute or vacancy to a planar fault", "host": "GaSb", "host_structure": "zinc-blende", "fault": "coherent twin boundary on (1 1 1)", "guest": "O on a site of Sb, at a charge of +1", "series": ["Guests on sites of Sb at the coherent twin boundary on (1 1 1) in zinc-blende GaSb"], "definition": "A segregation energy is that of the cell with the guest at a site, less that with it at the reference, 8.4 Å from the fault's middle. A negative one means that the fault binds the guest. The twin is a rotated one, which keeps the crystal's polarity. The cell has a uniform background of opposite charge, and no free carriers. The record is for this charge alone, which needn't be the stable one. The fault is polar: in r²SCAN an electron's potential energy steps by −0.009 eV across it, as the height rises towards the cation face. So a positive guest lies 0.009 eV higher anywhere above the fault, until free carriers screen the step. Its energies are shifted to count from the crystal on the other side, with the repeated cell's own field taken out. Every method takes r²SCAN's step, so they agree more than they otherwise would.", "method": "r²SCAN, with plane waves and PAW, in a fixed periodic cell of 240 sites, in which the faults lie 18 Å apart and the guest 15.0 Å from its images. The learned potential PET-MAD, which knows no charge, relaxed 20 starts, with the guest or its neighbours pushed off each site. r²SCAN relaxed every atom, from each ideal site and from a form off it, and from six pushes of the guest or a neighbour, shaken and without symmetry. The plane waves faded out smoothly about a cutoff of 540 eV, with Gaussian smearing of 0.01 eV, and energies are taken to zero width. The k-mesh was 2×2×1, shifted off Γ. The DFT code's search for lower electronic states ran on each final structure, and included magnetic ones. HSE06 and PBEsol repeated the main sites as single points on r²SCAN's structures, at 510 and 510 eV. The structures were scaled by 0.997 for PBEsol, which brings the pure host to that functional's own volume. There is no spin–orbit coupling, and no vibration or temperature. Neighbours are listed out to 3.24 Å, or to 1.22 times the nearest one's distance if that is more.", "known_errors": "No segregation energy has been checked against a measurement. Wider or longer cells moved ten guests' energies by 0.003 eV (3%) on average, and at most by 0.019. A search with about three times the starts, and harder shakes, changed one of 32 cases drawn at random by over 0.01 eV: an interstitial H, by 0.08. None of those guests had a lone pair.", "segregation_energy_on_the_site_nearest_the_fault's_middle_eV": {"r2SCAN": -0.058, "HSE06": -0.061, "PBEsol": -0.07}, "agreement": "The methods agree on the sign. They span 0.012, or 19% of their mean size.", "sites": [{"height_ang": 1.34, "segregation_energy_eV": {"r2SCAN": -0.058, "HSE06": -0.061, "PBEsol": -0.07}, "r2SCAN": {"without_the_guest": {"stacking": "hexagonal", "neighbours_ang": "3 Ga at 2.656, 1 Ga at 2.672", "bader_charge_e": -0.38}, "neighbours_ang": "3 Ga at 2.011", "move_off_the_site_ang": 0.69, "bader_charge_e": -1.28, "gap_on_a_mesh_that_misses_the_band_edges_eV": 0.52}}, {"height_ang": -2.22, "segregation_energy_eV": {"r2SCAN": 0.004, "HSE06": 0.007, "PBEsol": 0.002}, "r2SCAN": {"without_the_guest": {"stacking": "cubic", "neighbours_ang": "4 Ga at 2.656", "bader_charge_e": -0.38}, "neighbours_ang": "3 Ga at 2.015", "move_off_the_site_ang": 0.64, "bader_charge_e": -1.28, "gap_on_a_mesh_that_misses_the_band_edges_eV": 0.45}}, {"height_ang": 4.88, "segregation_energy_eV": {"r2SCAN": 0.019}, "r2SCAN": {"without_the_guest": {"stacking": "cubic", "neighbours_ang": "4 Ga at 2.654", "bader_charge_e": -0.38}, "neighbours_ang": "3 Ga at 2.015", "move_off_the_site_ang": 0.64, "bader_charge_e": -1.28, "gap_on_a_mesh_that_misses_the_band_edges_eV": 0.5}}, {"height_ang": -5.76, "segregation_energy_eV": {"r2SCAN": -0.004}, "r2SCAN": {"without_the_guest": {"stacking": "cubic", "neighbours_ang": "4 Ga at 2.655", "bader_charge_e": -0.38}, "neighbours_ang": "3 Ga at 2.015", "move_off_the_site_ang": 0.64, "bader_charge_e": -1.28, "gap_on_a_mesh_that_misses_the_band_edges_eV": 0.51}}, {"height_ang": 8.42, "role": "the reference", "stands_at_eV": 0.008, "r2SCAN": {"without_the_guest": {"stacking": "cubic", "neighbours_ang": "4 Ga at 2.655", "bader_charge_e": -0.38}, "neighbours_ang": "3 Ga at 2.015", "move_off_the_site_ang": 0.64, "bader_charge_e": -1.28, "gap_on_a_mesh_that_misses_the_band_edges_eV": 0.51}}], "clean_fault_r2SCAN": {"energy_mJ_per_m2": 21.5, "expansion_along_the_normal_ang": 0.014, "volume_for_each_site_ang3": 28.85}, "perfect_crystal_r2SCAN": {"space_group": "F-43m (216)", "unstrained_cell_to_which_the_indices_refer": {"a_ang": 6.132, "b_ang": 6.132, "c_ang": 6.132, "alpha": 90.0, "beta": 90.0, "gamma": 90.0}, "bulk_modulus_at_fixed_shape_and_sites_GPa": 54, "unstrained_gap_eV": 0.42}, "structures_r2SCAN": {"about": "The atoms are those nearest the guest, in Å from it, with z along the fault's normal.", "cell_ang": [[13.009, -7.511, 0.0], [0.0, 15.021, 0.0], [0.0, 0.0, 35.433]], "at_a_height_of_1.34_ang": ["O 0.000 0.000 0.000", "Ga 0.335 0.194 -1.972", "Ga 0.379 -1.782 0.855", "Ga -1.353 1.219 0.855", "Sb -1.645 -3.396 0.179", "Sb -3.764 0.273 0.179", "Ga 3.188 1.841 1.270", "Sb 0.515 -2.185 -3.241", "Sb -1.634 1.538 -3.241", "Sb -1.494 1.511 3.586", "Sb 0.562 -2.050 3.586", "Sb 2.628 -3.258 0.199", "Sb -1.508 3.905 0.199", "Sb 2.556 1.476 -3.120", "Ga -3.813 -2.201 1.106", "Ga -1.666 -3.476 -2.479", "Ga -3.843 0.296 -2.479"], "at_the_reference": ["O 0.000 0.000 0.000", "Ga 0.332 0.191 -1.978", "Ga 0.356 -1.794 0.846", "Ga -1.376 1.205 0.846", "Sb -1.669 -3.412 0.170", "Sb -3.790 0.261 0.170", "Sb -1.695 -0.979 -3.277", "Ga 3.135 1.810 1.271", "Sb 2.558 -0.919 -3.162", "Sb 0.524 -2.072 3.580", "Sb -1.533 1.490 3.579", "Sb 0.483 2.675 -3.162", "Sb 2.588 -3.295 0.194", "Sb -1.560 3.889 0.194", "Ga -3.841 -2.217 1.086", "Ga -1.703 -3.495 -2.470", "Ga -3.879 0.273 -2.470"]}, "run_times": ["r²SCAN relaxation of the perfect crystal, in the DFT code (2 atoms): 9 s on 8 vCPUs (AMD EPYC).", "r²SCAN relaxation of a fault, with single points of it and of the perfect crystal, in the DFT code, 2 runs (20 to 40 atoms): 244 to 371 s each on 16 vCPUs (AMD EPYC, Intel Xeon).", "a search of a guest's sites and forms on the learned potential PET-MAD (240 atoms): 102 s on 16 vCPUs (AMD EPYC).", "r²SCAN runs of the wide cell without a guest, in the DFT code, 2 runs (240 atoms): 103 to 748 s each on 16 vCPUs (AMD EPYC, Intel Xeon).", "r²SCAN relaxation and single point of a guest at one site, in the DFT code, 8 runs (240 atoms): 771 to 5,190 s each on 32 vCPUs (AMD EPYC, Intel Xeon).", "r²SCAN relaxation and single point of a guest at one site, in the DFT code, 32 runs (240 atoms): 47 to 94 s each on one H100.", "HSE06 single points on r²SCAN's structures, in the DFT code (240 atoms): 269 s on one H100.", "PBEsol search for the perfect crystal's volume, in the DFT code (2 atoms): 5 s on 8 vCPUs (AMD EPYC).", "PBEsol single points on r²SCAN's structures, in the DFT code, 3 runs (240 atoms): 25 to 27 s each on one H100."]}